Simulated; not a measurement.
{"formula": "Fr2LiH3", "space_group": "Cmcm", "property": "effective masses", "method": {"name": "r²SCAN+rVV10 without spin–orbit coupling or phonons, as the bare bands' conductivity masses, averaged over each edge's carriers at 300 K", "program": "The DFT code and BoltzTraP2 26.3.1", "known_error": "In our tests against HSE06 with spin–orbit coupling, r²SCAN's mean masses were 8% off for the electrons of 12 semiconductors and 13% off for the holes of nine, which were mostly too light."}, "notes": ["A carrier's mass is the harmonic mean over directions.", "The distance to the next band is the least at one k-point, among the states within 0.1 eV of the edge.", "Spin–orbit coupling on its heavy atoms can change the masses markedly.", "Coordinates of k are in the reciprocal axes of the conventional cell.", "The remaining notes are on the crystal's structure and ground state.", "Nearly all the compounds of Fr from which the hull is built are copies of like elements' compounds, so a missing competing phase is likelier than usual.", "The gap in r²SCAN+rVV10 is typically 20 to 30% too narrow, by our tests."], "structure": {"cell": {"a": 14.138, "b": 6.626, "c": 6.281}, "sites": [["Fr", "8g", 0.1492, 0.2428, 0.25], ["Li", "4c", 0, 0.8284, 0.25], ["H", "4a", 0, 0, 0], ["H", "8g", 0.123, 0.7078, 0.25]], "relaxed_in": "r²SCAN+rVV10", "starting_structure": "a guess, made by putting other elements into another crystal's structure, with its cell estimated from like compounds, by learned potentials and a fit to DFT's volumes"}, "values": {"electron_mass_mₑ": 0.66, "electron_masses_by_direction_mₑ": {"along c": 0.6, "along b": 0.67, "along a": 0.72}, "electron_density_of_states_mass_mₑ": 1.6, "effective_density_of_conduction_states_at_300_K_per_cm3": 5.2e+19, "conduction_bottom_at": "near k = (0.5, 0.5, 0.43)", "distance_to_the_next_conduction_band_eV": 0.0, "hole_mass_mₑ": 1.9, "hole_masses_by_direction_mₑ": {"along c": 1.9, "along b": 1.9, "along a": 2.0}, "hole_density_of_states_mass_mₑ": 4.0, "effective_density_of_valence_states_at_300_K_per_cm3": 2e+20, "valence_top_at": "near k = (0, 0, 0.3)", "distance_to_the_next_valence_band_eV": 0.0}, "ground_state": {"method": "r²SCAN+rVV10", "program": "dft", "energy_above_hull_meV_per_atom": 20, "magnetic_order": "none"}, "run_times": {"this_property": ["r²SCAN+rVV10 single point with band energies, 6 runs (12 atoms, 36 k-points): from 5 s (bands at 42 k-points) to 27 s (bands at 320 k-points) on 16 vCPUs, summing to 91 s.", "r²SCAN+rVV10 single point with band energies (12 atoms, 36 k-points, bands at 1 k-point): 10 s on 4 vCPUs (AMD EPYC).", "BoltzTraP2, band interpolation and Boltzmann transport (12 atoms, 8 bands, 728 irreducible k-points): 19 s on 4 vCPUs (Intel Xeon).", "Together these used 26 vCPU-minutes."]}}